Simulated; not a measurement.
{"formula": "CaAg4Al8", "space_group": "I4/mmm", "property": "Bader charges", "method": {"name": "r²SCAN, with Bader's analysis of the density", "program": "our DFT code", "known_error": "In our tests on over 100 crystals, our DFT code's and VASP's mean charges of an element differed by 0.01 e in the median, and by about 0.3 e at most, in perchlorates, where our DFT code's match a calculation with all the electrons."}, "notes": ["Sites are numbered by element in the order of the structure's list, and are given only where an element's atoms differ by 0.05 e or more.", "A Bader charge is not an oxidation state: in a salt it's usually smaller, and in an alloy it also counts how the atoms share the space.", "Our own script averages the atoms' charges, and gives any maximum of the density on a bond between two like atoms of a non-metal or metalloid to those atoms.", "Electrons between the atoms, as in an electride, count as an atom's unless the density has a maximum there."], "values": {"mean_charges_e": {"Ca": 1.33, "Ag": -1.42, "Al": 0.54}, "charges_of_unlike_sites_e": {"Al1": 0.43, "Al2": 0.66}, "mean_basin_volumes_Å3": {"Ca": 14.3, "Ag": 23.3, "Al": 15.1}}, "structure": {"cell": {"a": 9.154, "c": 5.453}, "sites": [["Ca", "2a", 0, 0, 0], ["Ag", "8f", 0.25, 0.25, 0.25], ["Al", "8i", 0.3543, 0, 0], ["Al", "8j", 0.2815, 0.5, 0]], "relaxed_in": "r²SCAN", "starting_structure": "a guess, made by putting other elements into another crystal's structure, and relaxing or resizing it with learned potentials"}, "ground_state": {"method": "r²SCAN", "program": "our DFT code", "energy_above_hull_meV_per_atom": 28, "magnetic_order": "none"}, "run_times": {"this_property": ["Our DFT code, r²SCAN single point with Bader charges (13 atoms, 384 k-points): 25 s on 4 vCPUs (AMD EPYC)."]}}